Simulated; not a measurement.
{"series": "Wet etching of Si(GeH₃)(OH)₂–GeH₃ by HF", "what_changes": "the number of explicit waters", "about": "These values are gathered from the members' own records, and the series may have further members that aren't given here. A pair of members is compared in the methods that have both. The methods disagree on it if two put it in opposite orders, each by more than any stated margin, and it's otherwise too close to tell if one is within that margin. Signs are counted likewise. A percentage is null where the mean size is within the margin. Agreement between methods doesn't show that they're right.", "quantities": [{"quantity": "the free-energy barrier at 25 °C, in kJ/mol, as the largest rise from the separate reactants, their complex or an intermediate", "methods_and_checks": ["Each cluster is a free molecule, whose name gives the bond that breaks after a dash, or as atoms 1 and 2 of its SMILES, and one step's rate isn't a film's etch rate. The functionals' values are def2-TZVPD single points by PySCF 2.15.1, in SMD water unless another continuum is named, on B3LYP-D4's structures, which a learned potential proposed, and with B3LYP-D4's vibrations. Any CCSD(T) is Psi4 1.11's DLPNO, with MP2's correction to the basis limit and ωB97M-V's solvation. The separate reactants are the cluster alone, and the etchant with its waters, each at 1 mol/L but for water, which is pure. Every method's barrier is along the path whose top is the lowest found by ωB97M-V, though it may start from a minimum beside that path, and every method's highest free energy is on that same path, which needn't be the lowest by the other methods. These calculations missed their check against measurements. ωB97M-V's barriers are 13 kJ/mol (17%) off on average for molecules in water, and order 49 of 53 clearly different pairs rightly, but its differences are about as far off as the measured ones are large. Against films' etch rates it's 27 kJ/mol (30%) off for Si, Ge and their compounds, and 44 (54%) too low for metals' oxides. It orders only 24 of 35 clear pairs of films rightly, and wrongly makes nitride faster than silica in dilute HF, and Ge slower than Si in H₂O₂."], "members": [{"member": "no further water molecules", "note": "Direct.", "ωB97M-V": 156.5, "PBE0-D3(BJ)": 153.3, "r²SCAN-D4": 136.4, "LC-ωPBE-D3(BJ)": 159.5, "CCSD(T)": 172.9, "ωB97M-V in C-PCM": 164.1}, {"member": "1 further water molecule", "note": "Associative.", "ωB97M-V": 78.7, "PBE0-D3(BJ)": 83.1, "r²SCAN-D4": 72.4, "LC-ωPBE-D3(BJ)": 93.8, "ωB97M-V in C-PCM": 85.1}, {"member": "2 further water molecules", "note": "Associative.", "ωB97M-V": 63.9, "PBE0-D3(BJ)": 68.0, "r²SCAN-D4": 56.7, "LC-ωPBE-D3(BJ)": 86.8, "ωB97M-V in C-PCM": 75.4}, {"member": "3 further water molecules", "note": "Associative. Its record lists a doubt.", "ωB97M-V": 53.7, "PBE0-D3(BJ)": 55.0, "r²SCAN-D4": 46.5, "LC-ωPBE-D3(BJ)": 71.9, "CCSD(T)": 69.4, "ωB97M-V in C-PCM": 61.8}, {"member": "4 further water molecules", "note": "Associative.", "ωB97M-V": 52.8, "PBE0-D3(BJ)": 54.7, "r²SCAN-D4": 44.7, "LC-ωPBE-D3(BJ)": 69.1, "ωB97M-V in C-PCM": 62.4}, {"member": "6 further water molecules", "note": "Associative.", "ωB97M-V": 54.5, "PBE0-D3(BJ)": 57.6, "r²SCAN-D4": 48.5, "LC-ωPBE-D3(BJ)": 67.4, "ωB97M-V in C-PCM": 63.3}], "agreement": {"margin": 4.0, "all methods": {"on_each_member's_sign": {"agree": 6, "disagree": 0}, "on_each_pair's_order": {"agree": 12, "disagree": 0, "too_close_to_tell": 3}}, "PBE0-D3(BJ) against ωB97M-V": {"on_each_member's_sign": {"agree": 6, "disagree": 0}, "on_each_pair's_order": {"agree": 12, "disagree": 0, "too_close_to_tell": 3}, "mean_difference": 1.93, "mean_absolute_difference_as_percent_of_the_mean_size": 3.9, "mean_absolute_difference_in_changes_between_members_as_percent_of_their_mean_size": 7.9}, "r²SCAN-D4 against ωB97M-V": {"on_each_member's_sign": {"agree": 6, "disagree": 0}, "on_each_pair's_order": {"agree": 12, "disagree": 0, "too_close_to_tell": 3}, "mean_difference": -9.15, "mean_absolute_difference_as_percent_of_the_mean_size": 11.9, "mean_absolute_difference_in_changes_between_members_as_percent_of_their_mean_size": 12.6}, "LC-ωPBE-D3(BJ) against ωB97M-V": {"on_each_member's_sign": {"agree": 6, "disagree": 0}, "on_each_pair's_order": {"agree": 12, "disagree": 0, "too_close_to_tell": 3}, "mean_difference": 14.7, "mean_absolute_difference_as_percent_of_the_mean_size": 19.2, "mean_absolute_difference_in_changes_between_members_as_percent_of_their_mean_size": 19.3}, "ωB97M-V in C-PCM against ωB97M-V": {"on_each_member's_sign": {"agree": 6, "disagree": 0}, "on_each_pair's_order": {"agree": 12, "disagree": 0, "too_close_to_tell": 3}, "mean_difference": 8.67, "mean_absolute_difference_as_percent_of_the_mean_size": 11.3, "mean_absolute_difference_in_changes_between_members_as_percent_of_their_mean_size": 5.3}, "CCSD(T) against ωB97M-V": {"on_each_member's_sign": {"agree": 2, "disagree": 0}, "on_each_pair's_order": {"agree": 1, "disagree": 0}, "mean_difference": 16.1, "mean_absolute_difference_as_percent_of_the_mean_size": 15.3, "mean_absolute_difference_in_changes_between_members_as_percent_of_their_mean_size": 0.7}}}, {"quantity": "the path's highest free energy above the separate reactants at 25 °C, in kJ/mol", "methods_and_checks": ["Each cluster is a free molecule, whose name gives the bond that breaks after a dash, or as atoms 1 and 2 of its SMILES, and one step's rate isn't a film's etch rate. The functionals' values are def2-TZVPD single points by PySCF 2.15.1, in SMD water unless another continuum is named, on B3LYP-D4's structures, which a learned potential proposed, and with B3LYP-D4's vibrations. Any CCSD(T) is Psi4 1.11's DLPNO, with MP2's correction to the basis limit and ωB97M-V's solvation. The separate reactants are the cluster alone, and the etchant with its waters, each at 1 mol/L but for water, which is pure. Every method's barrier is along the path whose top is the lowest found by ωB97M-V, though it may start from a minimum beside that path, and every method's highest free energy is on that same path, which needn't be the lowest by the other methods. These calculations missed their check against measurements. ωB97M-V's barriers are 13 kJ/mol (17%) off on average for molecules in water, and order 49 of 53 clearly different pairs rightly, but its differences are about as far off as the measured ones are large. Against films' etch rates it's 27 kJ/mol (30%) off for Si, Ge and their compounds, and 44 (54%) too low for metals' oxides. It orders only 24 of 35 clear pairs of films rightly, and wrongly makes nitride faster than silica in dilute HF, and Ge slower than Si in H₂O₂."], "members": [{"member": "no further water molecules", "ωB97M-V": 156.5, "PBE0-D3(BJ)": 153.3, "r²SCAN-D4": 136.4, "LC-ωPBE-D3(BJ)": 159.5, "CCSD(T)": 172.9, "ωB97M-V in C-PCM": 164.1}, {"member": "1 further water molecule", "ωB97M-V": 78.7, "PBE0-D3(BJ)": 83.1, "r²SCAN-D4": 72.4, "LC-ωPBE-D3(BJ)": 93.8, "ωB97M-V in C-PCM": 85.1}, {"member": "2 further water molecules", "ωB97M-V": 63.9, "PBE0-D3(BJ)": 68.0, "r²SCAN-D4": 56.7, "LC-ωPBE-D3(BJ)": 86.8, "ωB97M-V in C-PCM": 75.4}, {"member": "3 further water molecules", "ωB97M-V": 53.7, "PBE0-D3(BJ)": 55.0, "r²SCAN-D4": 46.5, "LC-ωPBE-D3(BJ)": 71.9, "CCSD(T)": 69.4, "ωB97M-V in C-PCM": 61.8}, {"member": "4 further water molecules", "ωB97M-V": 52.8, "PBE0-D3(BJ)": 54.7, "r²SCAN-D4": 44.7, "LC-ωPBE-D3(BJ)": 69.1, "ωB97M-V in C-PCM": 62.4}, {"member": "6 further water molecules", "ωB97M-V": 54.5, "PBE0-D3(BJ)": 57.6, "r²SCAN-D4": 48.5, "LC-ωPBE-D3(BJ)": 67.4, "ωB97M-V in C-PCM": 63.3}], "agreement": {"margin": 4.0, "all methods": {"on_each_member's_sign": {"agree": 6, "disagree": 0}, "on_each_pair's_order": {"agree": 12, "disagree": 0, "too_close_to_tell": 3}}, "PBE0-D3(BJ) against ωB97M-V": {"on_each_member's_sign": {"agree": 6, "disagree": 0}, "on_each_pair's_order": {"agree": 12, "disagree": 0, "too_close_to_tell": 3}, "mean_difference": 1.93, "mean_absolute_difference_as_percent_of_the_mean_size": 3.9, "mean_absolute_difference_in_changes_between_members_as_percent_of_their_mean_size": 7.9}, "r²SCAN-D4 against ωB97M-V": {"on_each_member's_sign": {"agree": 6, "disagree": 0}, "on_each_pair's_order": {"agree": 12, "disagree": 0, "too_close_to_tell": 3}, "mean_difference": -9.15, "mean_absolute_difference_as_percent_of_the_mean_size": 11.9, "mean_absolute_difference_in_changes_between_members_as_percent_of_their_mean_size": 12.6}, "LC-ωPBE-D3(BJ) against ωB97M-V": {"on_each_member's_sign": {"agree": 6, "disagree": 0}, "on_each_pair's_order": {"agree": 12, "disagree": 0, "too_close_to_tell": 3}, "mean_difference": 14.7, "mean_absolute_difference_as_percent_of_the_mean_size": 19.2, "mean_absolute_difference_in_changes_between_members_as_percent_of_their_mean_size": 19.3}, "ωB97M-V in C-PCM against ωB97M-V": {"on_each_member's_sign": {"agree": 6, "disagree": 0}, "on_each_pair's_order": {"agree": 12, "disagree": 0, "too_close_to_tell": 3}, "mean_difference": 8.67, "mean_absolute_difference_as_percent_of_the_mean_size": 11.3, "mean_absolute_difference_in_changes_between_members_as_percent_of_their_mean_size": 5.3}, "CCSD(T) against ωB97M-V": {"on_each_member's_sign": {"agree": 2, "disagree": 0}, "on_each_pair's_order": {"agree": 1, "disagree": 0}, "mean_difference": 16.1, "mean_absolute_difference_as_percent_of_the_mean_size": 15.3, "mean_absolute_difference_in_changes_between_members_as_percent_of_their_mean_size": 0.7}}}]}